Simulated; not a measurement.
{"capacitor": "A film of wurtzite AlN (0001), 8 cation planes thick, at the polar bulk's lattice, between MoSi₂(110) electrodes, polarised upwards, with one N moved from the film's outermost layer into the electrode at the top face", "model": "It's a periodic stack at 0 K, which starts as one domain with abrupt, coherent interfaces, though the search may move their outermost anions. One slab of the electrode joins the film's top to the next image's bottom, which shorts the capacitor. The cell's area is 74.9 Å², each plane has 9 of the film's cations, and the electrodes are strained onto it. Unless a change is named, the film starts stoichiometric, in whole bilayers. Polarisation is counted from the flat, layered form's, so it points to the metal-polar face.", "method": "Plane-wave PAW DFT in VASP 6.6.1 at 520 eV, with 2 irreducible k-points, Gaussian smearing of 0.15 eV and no spin. For each face the learned potential PET-MAD proposed structures, from a basin-hopping search of the registry and the outermost atoms' places, at one orientation of the electrode. Where it found several low ones, they were ranked by three DFT steps each, in a film of 6 cation planes whose middle was held as in the bulk. The whole stack's atoms and its third cell vector were then relaxed in r²SCAN+rVV10, with PET-MAD proposing the steps. Every other method is a single point on that structure. In that relaxed stack PET-MAD tried 9 anions to take and 24 places for the atom. After three DFT steps its best starts had 0.00 eV, 0.28 eV and 0.01 eV over the one that was relaxed in r²SCAN+rVV10, as a neutral cell. The defect repeats every 75 Å² (1.3×10¹⁴ cm⁻²), with its nearest image 9.3 Å away. A defect can trade electrons with the electrodes, and a charged one is then a sheet of charge, which can cost more than a dilute one would. No atom enters or leaves the cell. Where atoms took each other's sites, the defect is given where it ended. The emptied site is carried with the cation planes beside it. The bands' shifts are those of the electrostatic potential at the cations. A barrier is the distance from the Fermi level to the film's band edge, extrapolated to its outermost cations along the straight line of the electrostatic potential at its middle's atoms, whose slope is the field. In a polar (001) fluorite that line is fitted with a tail from each face, which falls to 31% a plane, so its field is the one that the middle would have without the faces' distortions. r²SCAN+rVV10's edges are those of a crystal that repeats the film's middle, on a Γ-centred mesh and without spin–orbit coupling. A layer's offset is null where it lacks a fifth or more of the bulk's anions.", "known_errors": "These energies have no measured values to be checked against. Faces of nearly the same energy can have very different barriers, and the search can miss a lower one. Between HfO₂, Hf₀.₅Zr₀.₅O₂ and ZrO₂ on one electrode, beyond the usual shift between those films, 30% of the barriers differed by over 0.25 eV (14% of their mean), and the worst by 2.5 eV, which can reverse the change on switching. So such a difference may come from the face that was found, and not from the film or electrode.", "numerical_checks": "The relaxation took 13 DFT points, and left a largest force of 0.035 eV/Å. A single point with spin kept some moments, but changed the energy by under 0.005 eV a cell, which is too little to tell whether the stack is magnetic.", "the_film's_bulk": {"lattice": "stress-free", "atoms_in_its_cell": 4, "that_cell's_r²SCAN+rVV10_edges_A": [3.101, 3.101, 4.968], "angles_deg": [90.0, 90.0, 120.0], "gaps_eV": {"r²SCAN+rVV10": 4.93, "PBEsol": 4.22, "LDA": 4.32, "RPBE": 4.34, "TASK": 6.01, "HSE06": 5.67}, "the_polar_phase's_r²SCAN+rVV10_polarisation_across_the_film_uC_per_cm2": 135.2, "its_PBEsol_optical_permittivity": 4.7}, "the_electrodes": {"crystal": "tetragonal MoSi₂", "face": "MoSi₂(110)", "r²SCAN+rVV10_bulk_a_b_c_A": [3.198, 3.198, 7.811], "principal_strains_to_fit_the_film_percent": [3.1, 2.8], "atomic_planes": 5, "atoms_in_its_first_plane": {"Mo": 4, "Si": 8}}, "energy_to_make_it_eV": {"r²SCAN+rVV10": 4.85, "PBEsol": 4.27, "LDA": 4.22, "RPBE": 4.44, "the_methods_agree_in_sign": "yes", "PBEsol_on_a_finer_k-mesh": 4.25}, "without_the_defect": {"outcome": "It stays polar, with 100% of the bulk's polarisation across its middle.", "r²SCAN+rVV10_barriers_at_the_bottom_and_top_eV": {"for_electrons": [2.79, 2.72], "for_holes": [2.13, 2.21]}, "r²SCAN+rVV10_upward_field_MV_per_cm": -0.4}, "r²SCAN+rVV10_surroundings": {"the_emptied_site": {"height_above_the_bottom_cation_plane_A": 16.9, "its_nearest_atoms_before_A": "Al 1.88; Al 1.89; Al 1.91; Al 1.94", "and_after_A": "Al 1.96; Al 1.97; Al 2.10; Al 2.56; Mo 2.66"}, "the_moved_or_added_atom": {"height_above_the_bottom_cation_plane_A": 20.7, "its_nearest_atoms_A": "Si 1.78; Si 1.80; Mo 2.06; Mo 2.24; Si 2.62; Si 2.82; Si 2.83; Si 2.89", "Bader_charge_e": -1.94, "depth_past_the_electrode's_first_plane_of_metal_A": 0.75}, "electrons_that_the_electrode's_own_atoms_gain_at_the_bottom_and_top_by_Bader": [0.09, -1.3], "cation_planes_from_the_bottom": {"height_A": [0.0, 2.49, 4.97, 7.45, 9.93, 12.41, 14.87, 17.52], "cations'_offset_above_their_layer's_anions_A": [0.56, 0.58, 0.58, 0.58, 0.58, 0.58, 0.56, 0.71], "that_offset_in_the_bulk_A": [0.59, 0.59, 0.59, 0.59, 0.59, 0.59, 0.59, 0.59], "states_at_the_Fermi_level_per_eV_and_cation": [0.0039, 0.00032, 4.1e-05, 9.6e-06, 3.9e-05, 0.00052, 0.0038, 0.022], "cations'_mean_Bader_charge_e": [2.39, 2.4, 2.4, 2.4, 2.4, 2.4, 2.39, 2.1], "that_offset_without_the_defect_A": [0.57, 0.59, 0.59, 0.59, 0.59, 0.59, 0.59, 0.62], "the_defect's_shift_of_the_bands_against_the_Fermi_level_eV": [-0.07, -0.16, -0.26, -0.36, -0.45, -0.5, -0.37, -0.17]}}, "r²SCAN+rVV10_structure": {"formula": "Al72N72Mo20Si40", "cell_A": [[9.302, 0.0, 0.0], [-4.651, 8.056, 0.0], [2.44, 0.172, 31.816]], "only_these_atoms_are_printed": "those within 4.5 Å of the defect", "the_emptied_site_x_y_z_A": [4.63, 8.02, 16.9], "atoms_x_y_z_A": "N 4.64 6.19 14.27; N 1.55 0.85 14.28; N 7.70 0.86 14.29; N 1.52 6.22 14.31; N -0.02 3.54 14.32; N -1.57 6.22 14.32; Al 4.63 8.01 14.35; Al 3.08 5.32 14.89; Al 1.53 2.63 14.92; Al 6.19 5.32 14.93; Al 7.74 2.64 14.94; Al -1.58 8.00 14.95; Al 1.52 8.00 14.95; N 3.12 5.36 16.75; N 1.53 2.59 16.78; N 7.76 2.63 16.80; N 6.16 5.35 16.80; N 1.53 7.99 16.81; N -1.63 8.00 16.82; Al 0.03 3.52 17.46; Al 1.57 6.18 17.47; Al -1.58 6.21 17.51; Al 4.63 6.17 17.54; Al 1.58 0.87 17.62; Al 7.57 0.93 17.65; Mo 4.53 8.01 19.56; Si 6.29 1.85 19.70; Si 2.01 6.96 19.90; Si -2.53 6.98 19.98; Mo 1.98 4.28 20.01; Si 4.30 5.52 20.01; Si 2.14 1.64 20.02; Si -0.38 3.24 20.02; Si -0.34 5.78 20.03; Mo 6.72 4.37 20.09; N -0.60 1.61 20.70; Mo 3.20 6.39 22.13; Si 7.78 1.01 22.13; Si -3.76 7.67 22.18; Mo 0.90 2.34 22.19; Si 0.88 7.72 22.19; Mo 5.53 2.35 22.20; Si 0.85 5.04 22.22; Si 3.20 0.99 22.24; Si -1.50 3.79 22.27; Mo 8.99 0.36 24.36; Si 6.68 1.69 24.44; Si -0.31 3.03 24.45"}, "notes_on_the_results": {"doubts": ["In this stack, the bottom electrode's plane 1, counted from the film, rearranged, with atoms 0.9 Å (rms) from its crystal's sites.", "In the capacitor that it's compared with, the bottom electrode's plane 1, counted from the film, rearranged, with atoms 0.9 Å (rms) from its crystal's sites.", "At one face or both, the electrode's atoms moved by a median of up to 0.7 Å against the film, so the energy includes its sliding or rearranging."]}, "run_times": ["r²SCAN+rVV10 relaxation of the film's bulk crystal in VASP (4 atoms): 126 s on 32 vCPUs (AMD EPYC).", "r²SCAN+rVV10, PBEsol, LDA, RPBE, TASK band edges of the film's bulk crystal in VASP (4 atoms): 22 s on 32 vCPUs (AMD EPYC).", "HSE06 band edges of the film's bulk crystal in VASP (4 atoms): 49 s on 32 vCPUs (AMD EPYC).", "r²SCAN+rVV10 Berry phases and PBEsol optical permittivity of the film's bulk crystal in VASP (4 atoms): 206 s on 32 vCPUs (Intel Xeon).", "r²SCAN+rVV10 relaxation of an electrode's bulk crystal in VASP (6 atoms): 698 s on 16 vCPUs (AMD EPYC).", "search for an interface's structure with the learned potential PET-MAD, 2 runs (132 atoms): 439 to 641 s each on 32 vCPUs (AMD EPYC, Intel Xeon).", "first relaxation of a capacitor with the learned potential PET-MAD, 5 runs (168 to 204 atoms): 22 to 25 s each on 8 vCPUs (AMD EPYC, Intel Xeon).", "r²SCAN+rVV10 relaxation of a capacitor in VASP, with steps from PET-MAD, 9 runs (168 to 204 atoms): 1,047 to 2,435 s each on 32 vCPUs (AMD EPYC, Intel Xeon).", "search for a defect's site with the learned potential PET-MAD, 2 runs (204 atoms): 276 to 385 s each on 32 vCPUs (AMD EPYC).", "r²SCAN+rVV10 single point of a capacitor in VASP, with Bader charges by critic2, 2 runs (204 atoms): 534 to 706 s each on 32 vCPUs (AMD EPYC).", "PBEsol, LDA, RPBE single points of a capacitor in VASP, 2 runs (204 atoms): 539 to 804 s each on 32 vCPUs (AMD EPYC).", "PBEsol single point of a capacitor in VASP, 2 runs (204 atoms): 716 to 960 s each on 32 vCPUs (AMD EPYC).", "r²SCAN+rVV10 single point of a capacitor with spin in VASP, 2 runs (204 atoms): 1,129 to 1,751 s each on 32 vCPUs (AMD EPYC, Intel Xeon).", "TASK single point of a capacitor in VASP (204 atoms): 653 s on 32 vCPUs (Intel Xeon).", "r²SCAN+rVV10 band edges and Berry phase of a crystal that repeats the film's middle in VASP (4 atoms): 67 s on 32 vCPUs (AMD EPYC)."]}